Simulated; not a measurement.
{"series": "Adsorption of compounds of Al on β-Si₃N₄(0001) with 6.0 OH and 6.0 NH per nm²", "what_changes": "the ligands", "about": "These values are gathered from the members' own records, and the series may have further members that aren't given here. A pair of members is compared in the methods that have both. The methods disagree on it if two put it in opposite orders, each by more than any stated margin, and it's otherwise too close to tell if one is within that margin. Signs are counted likewise. A percentage is null where the mean size is within the margin. Agreement between methods doesn't show that they're right.", "quantities": [{"quantity": "adsorption energy, in eV", "methods_and_checks": ["Plane-wave PAW DFT, with one adsorbate in a periodic slab's cell. A learned potential proposed the poses, r²SCAN+rVV10 relaxed the best, and the other functionals took its lowest structure, which they relaxed again on metals and left as it was elsewhere, so another form may be lower in them. Each value is for the lowest structure found in which the adsorbate stays whole, counted from the clean slab and the free adsorbate, and is negative for binding. A member that reacted in every start, or in effect in its lowest structure, is missing. Reactions weren't searched for and no barrier was calculated, so a member with no remark on a lower product may be only metastable too. Members can also differ in their cell, as each one's coverage shows, and unlike surfaces in their slab's thickness and in how fully they're ended."], "members": [{"member": "AlCl3", "note": "0.7 per nm²; Al bonded to the surface's O at 1.75 Å, hydrogen-bonded, with 1 O–H bond of the slab opened; counted from a metastable form of the clean slab; counted from the monomer, though its vapour can be largely dimers; its class is unchecked against measurements", "r²SCAN+rVV10": -2.22, "rev-vdW-DF2": -1.98, "RPBE-D3": -1.89, "HSE06-D3": -2.3, "ωB97M-V": -2.25}, {"member": "AlMe2Cl", "note": "0.7 per nm²; Al bonded to the surface's O at 1.82 Å, hydrogen-bonded, with 1 O–H bond of the slab opened; counted from a metastable form of the clean slab; counted from the monomer, though its vapour can be largely dimers; its class is unchecked against measurements", "r²SCAN+rVV10": -1.6, "rev-vdW-DF2": -1.42, "RPBE-D3": -1.32, "HSE06-D3": -1.65, "ωB97M-V": -1.57}, {"member": "AlMe3", "note": "0.7 per nm²; Al bonded to the surface's O at 1.97 Å; counted from a metastable form of the clean slab; counted from the monomer, though its vapour can be largely dimers; its class is unchecked against measurements", "r²SCAN+rVV10": -1.18, "rev-vdW-DF2": -0.98, "RPBE-D3": -0.94, "HSE06-D3": -1.2, "ωB97M-V": -1.18}, {"member": "AlMe2(OiPr)", "note": "0.7 per nm²; Al bonded to the surface's O at 1.91 Å, hydrogen-bonded; counted from a metastable form of the clean slab; counted from the monomer, though its vapour can be largely dimers; its class is unchecked against measurements", "r²SCAN+rVV10": -1.72, "rev-vdW-DF2": -1.51, "RPBE-D3": -1.42, "HSE06-D3": -1.7, "ωB97M-V": -1.67}, {"member": "AlEt3", "note": "0.7 per nm²; Al bonded to the surface's O at 1.98 Å; counted from a metastable form of the clean slab; counted from the monomer, though its vapour can be largely dimers; its class is unchecked against measurements", "r²SCAN+rVV10": -1.28, "rev-vdW-DF2": -1.06, "RPBE-D3": -1.03, "HSE06-D3": -1.31, "ωB97M-V": -1.32}], "agreement": {"margin": 0.05, "all methods": {"on_each_member's_sign": {"agree": 5, "disagree": 0}, "on_each_pair's_order": {"agree": 9, "disagree": 0, "too_close_to_tell": 1}}, "rev-vdW-DF2 against r²SCAN+rVV10": {"on_each_member's_sign": {"agree": 5, "disagree": 0}, "on_each_pair's_order": {"agree": 10, "disagree": 0}, "mean_difference": 0.21, "mean_absolute_difference_as_percent_of_the_mean_size": 13.1, "mean_absolute_difference_in_changes_between_members_as_percent_of_their_mean_size": 5.6}, "RPBE-D3 against r²SCAN+rVV10": {"on_each_member's_sign": {"agree": 5, "disagree": 0}, "on_each_pair's_order": {"agree": 10, "disagree": 0}, "mean_difference": 0.28, "mean_absolute_difference_as_percent_of_the_mean_size": 17.5, "mean_absolute_difference_in_changes_between_members_as_percent_of_their_mean_size": 9.1}, "HSE06-D3 against r²SCAN+rVV10": {"on_each_member's_sign": {"agree": 5, "disagree": 0}, "on_each_pair's_order": {"agree": 9, "disagree": 0, "too_close_to_tell": 1}, "mean_difference": -0.032, "mean_absolute_difference_as_percent_of_the_mean_size": 2.5, "mean_absolute_difference_in_changes_between_members_as_percent_of_their_mean_size": 9.1}, "ωB97M-V against r²SCAN+rVV10": {"on_each_member's_sign": {"agree": 5, "disagree": 0}, "on_each_pair's_order": {"agree": 10, "disagree": 0}, "mean_difference": 0.002, "mean_absolute_difference_as_percent_of_the_mean_size": 1.9, "mean_absolute_difference_in_changes_between_members_as_percent_of_their_mean_size": 9.5}}}]}